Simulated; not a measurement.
{"formula": "Ca7In3O2", "space_group": "Cmmm", "property": "plasma frequency and Fermi velocity", "method": {"name": "r²SCAN", "program": "The DFT code and BoltzTraP2 26.3.1", "known_error": "In our tests on 28 metals, its plasma frequencies missed the measured ones by 13% in the median and were mostly too high, most of all in the magnets Fe and FeSn, at 1.7 and 2.6 times the measured."}, "notes": ["BoltzTraP2 interpolated the bands from 890 irreducible k-points. The sums over the Fermi surface are at 300 K, without spin–orbit coupling. The plasma frequency is Drude's, unscreened. All electrons are taken to have one mean free path λ, which isn't calculated. Correlations that make electrons heavier are left out.", "These are the figures of the magnetic order that is given, and can change much with that order."], "caution": "The crystal's structure or ground state is in some doubt; see the notes after the results.", "values": {"plasma_frequency_eV": 2.39, "rms_fermi_velocity_1e5_m_per_s": 4.15, "resistivity_times_mean_free_path_1e-16_ohm_m2": 39.1, "lowest_plasma_frequency_eV": 1.56, "highest_plasma_frequency_eV": 2.79, "resistivity_times_mean_free_path_along_best_axis_1e-16_ohm_m2": 28.5, "resistivity_times_mean_free_path_along_worst_axis_1e-16_ohm_m2": 106, "spin_polarisation_of_current_percent": -14}, "structure": {"cell": {"a": 4.791, "b": 23.877, "c": 4.947}, "sites": [["Ca", "2a", 0, 0, 0], ["Ca", "4i", 0, 0.2003, 0], ["Ca", "4i", 0, 0.4001, 0], ["Ca", "4j", 0, 0.1004, 0.5], ["In", "2c", 0.5, 0, 0.5], ["In", "4j", 0, 0.2931, 0.5], ["O", "4i", 0, 0.1027, 0]], "relaxed_in": "r²SCAN", "starting_structure": "a guess, made by putting other elements into another crystal's structure, and relaxing or resizing it with learned potentials"}, "ground_state": {"method": "r²SCAN", "program": "dft", "energy_above_hull_meV_per_atom": 0, "magnetic_order": "ferromagnetic", "kind_of_order_is_decided_in_this_method": false}, "notes_on_the_results": {"notes": ["The plasma frequency is 2.79 eV along c, 2.63 along a and 1.56 along b, with a root mean square of 2.39.", "The resistivity times λ is 28.5 × 10⁻¹⁶ Ω m² along c, 30.9 along a and 106 along b, with a harmonic mean of 39.1.", "The mean plasma frequency is 1.57 eV for the majority spin and 1.80 eV for the minority spin, which add in squares. In these sums the two spins have 0.14 and 0.16 states per eV and atom, with root-mean-square velocities of 3.95 and 4.32 × 10⁵ m/s. With one relaxation time, the current's spin polarisation is 14%, in favour of the minority spin.", "The remaining notes are on the crystal's structure and ground state.", "DFT often gives a metal weak moments that the real one lacks, so this one's may not be real."]}, "run_times": {"this_property": ["r²SCAN single point with band energies, 7 runs (12 atoms, 384 k-points, spin-polarised): from 37 s (bands at 65 k-points) to 92 s (bands at 320 k-points) on 16 vCPUs, summing to 6.6 min.", "BoltzTraP2, band interpolation and Boltzmann transport, 4 runs (12 atoms, 12 bands): from 6 s (65 irreducible k-points) to 11 s (890 irreducible k-points) on 4 vCPUs (AMD EPYC), summing to 30 s.", "Together these used 1.8 vCPU-hours."]}}